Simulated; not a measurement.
{"reaction": "HfH2I2 + H2 → HfH3I + HI", "what": "Hydrogenolysis in the gas: one H of H2 takes the place of I on Hf, and that leaves with the other.", "about": "One reaction of two uncharged molecules in the gas. The first is a precursor for atomic layer or chemical vapour deposition, a fragment of one or the product of its earlier exchanges, and the other a co-reactant, etchant, by-product or radical that it may meet. Such reactions run where doses overlap, and are only analogues of those on a surface. The reaction was listed by rule, so the same pair may react faster in another way, and its molecules may never have been made. Each is taken as a monomer, though some, such as BH3 and many of Al's, dimerise. Formulas show which atoms are joined, and no multiple bonds.", "method": {"program": "PySCF 2.15.1, in Gaussian basis sets with density fitting. Elements beyond Kr have scalar-relativistic core potentials, and lighter ones no relativity.", "search": "The learned potential OrbMol-v2 searched each molecule's shapes, conformers and spins. It sought the path from random guesses with the bonds half made, and by drawing the free molecules together, and followed each saddle down on both sides. Isomers of one complex are taken to interconvert freely.", "structures": "The lowest few forms of each molecule and the lowest path's saddles were relaxed in ωB97X-D3(BJ), in def2-TZVP with def2-SVP on C and H. So were that path's intermediates, and the reactants' complex and the deepest one where the potential binds them by over 34 kJ/mol, in one whole spin. That functional also gave the harmonic vibrations (by finite differences), the dipoles, the Mayer bond orders and the Hirshfeld charges, whose free atoms are spherical, spin-restricted Hartree–Fock ones.", "energies": "Single points on those structures in def2-TZVPD, with no counterpoise correction. ωB97M-V is the main method, and each molecule has the spin that is lowest in it. Open shells are unrestricted, and so is a singlet saddle, pair's complex or molecule with a partly filled d shell, where ωB97X-D3(BJ) finds that lower. Those states were tested for stability only in that functional, from which the others start. The d⁰ molecules of Cr, Ru and Os were tested too, unless a doubt says otherwise, but are taken as open shells only where all four functionals prefer that by 8 kJ/mol or more, since exact exchange favours it. Other singlet molecules are restricted and untested. r²SCAN has no exact exchange, and usually puts barriers too low. Spin–orbit coupling is left out, but for the levels of free O, OH and halogen atoms, which are from separate first-order PBE0 runs in our DFT code.", "CCSD(T)": "On restricted Hartree–Fock orbitals with a frozen core, in def2-TZVPP, plus MP2's change on going to def2-QZVPP. It isn't extrapolated to a complete basis. Transition metals' outer s and p shells, and the d shells of Ga to Br and In to I, are correlated in these valence bases with no counterpoise correction, which overbinds their saddles and complexes (by up to 26 kJ/mol, or 39%, in a few tests in MP2).", "thermal_terms": "Ideal gases at 1 bar, of rigid rotors with unscaled harmonic vibrations, each in one conformer. The entropy of modes under about 100 cm⁻¹ is damped by Grimme's formula. All the methods share these terms.", "rates": "Transition-state theory from the free reactants over each saddle, with Eckart's tunnelling. That is in series with their meeting, as hard spheres 5 Å across, and with the products' parting, by detailed balance with such a meeting (or for a single product, with its falling apart at kT/h). They're forward rates, in the limit of high pressure, with any complex in a steady state. An error of 10 kJ/mol changes one eightfold at 300 °C. The shared entropies' error can be tenfold too, and isn't in the spread."}, "known_errors": ["Against measurements on small molecules, ωB97M-V missed three of our five marks. Its reaction enthalpies are off by 7 kJ/mol on average (8%) in 27 cases with no transition metal, which passed, and by 20 (24%) in 14 with one, which missed. Its 16 rates of abstraction are off threefold on average, which passed. Its 12 other rates are off twentyfold, and their changes between like cases by 106%, which missed. The worst are its only two of transition metals: Ti(NMe2)4 with NH3 is ten million times too slow, for no known reason, and Fe(CO)4 with H2, which changes spin, 20,000 times too fast. Its 20 activation energies are off by 7 kJ/mol (42%), which missed. In that order CCSD(T), which lacks that Ti case, is off by 6%, 16%, elevenfold, eightfold and 21%. Four more cases have no calculated rate. Nearly all the rates are of silanes and germanes, and none is of Mo, W, Ru, Rh or Ir, nor of an exchange between centres, a silylation, an addition to an oxo or a transfer of O.", "In 47 random cases with a rate, most of them small, a separate search from other random starts gave one over ten times higher in 1 (2%), by 300,000 times, and over ten times lower in 2.", "DFT refines only the potential's lowest saddle for a stage, unless that fails. "], "molecules": {"HfH2I2": {"spin": "singlet", "reacting_bonds": ["Hf–I 2.65 Å, order 1.20"], "charges_e": ["Hf +0.55"], "dipole_D": 0.27, "symmetry_number": 2}, "H2": {"spin": "singlet", "reacting_bonds": ["H–H 0.76 Å, order 1.00"], "dipole_D": 0.0, "symmetry_number": 2}, "HfH3I": {"spin": "singlet", "reacting_bonds": ["Hf–H 1.84 Å, order 0.97"], "charges_e": ["Hf +0.66"], "dipole_D": 0.13, "symmetry_number": 3}, "HI": {"spin": "singlet", "reacting_bonds": ["H–I 1.61 Å, order 0.99"], "dipole_D": 0.51, "symmetry_number": 1}}, "reaction_enthalpy_at_298_K_kJ_mol": {"ωB97M-V": 183.7, "PW6B95-D3(BJ)": 194.0, "PBE0-D3(BJ)": 191.0, "r²SCAN-D4": 197.5, "CCSD(T)": 197.0, "range": "13.8 kJ/mol, 7% of their mean size", "signs": "agree"}, "of_which_zero_point_kJ_mol": 0.5, "reaction_entropy_at_298_K_J_mol_K": 23.9, "ωB97M-V_reaction_free_energy_at_1_bar_kJ_mol": {"100 °C": 174.5, "200 °C": 171.9, "300 °C": 169.4, "400 °C": 167.0}, "paths": [{"whole_spin": "singlet", "tries": 64, "path": "The lowest found. A lower one may exist.", "stages": [{"no_barrier": "On the potential the free products can fall together into the reactants' complex with no barrier. ωB97X-D3(BJ) single points at 19 places on that approach, from +1 to -227 kJ/mol over those molecules in their lowest spins, show none over 4 kJ/mol, though one between two of them wouldn't show, and that functional and basis tend to bind more than ωB97M-V does."}], "lowest_complexes_found": [{"what": "the products' complex", "enthalpy_over_the_free_reactants_at_298_K_kJ_mol": {"ωB97M-V": 154.2, "PW6B95-D3(BJ)": 159.9, "PBE0-D3(BJ)": 153.4, "r²SCAN-D4": 162.3, "range": "8.9 kJ/mol, 6% of their mean size", "signs": "agree"}, "entropy_at_298_K_J_mol_K": -102.2, "parting": ["Hf–I 2.95 Å, order 0.42", "H–H 3.53 Å, order 0.00"], "forming": ["Hf–H 1.85 Å, order 0.97", "H–I 1.62 Å, order 0.95"], "charge_on_the_first_reactants_atoms_e": 0.11}]}], "rates": {"no_saddle": "The methods enter only by the reaction's free energy, so their agreement says nothing of the rate's error.", "°C": [100, 200, 300, 400], "log10_rate_constant_cm3_per_molecule_and_s": {"ωB97M-V": [-34.1, -28.6, -25.0, -22.5], "PW6B95-D3(BJ)": [-35.5, -29.7, -25.9, -23.3], "PBE0-D3(BJ)": [-35.1, -29.4, -25.6, -23.0], "r²SCAN-D4": [-36.0, -30.1, -26.2, -23.5], "CCSD(T)": [-35.9, -30.0, -26.2, -23.5], "range": [1.9, 1.5, 1.2, 1.0]}, "ωB97M-V_log10_chance_per_collision": [-25.3, -19.8, -16.3, -13.8], "ωB97M-V_limited_at_300_°C_by": "the products' parting, so this is only a ceiling, and the need to line up can make the real rate far lower"}, "run_times": ["search over shapes, conformers and spins, with the learned potential OrbMol-v2, 4 runs (2 to 5 atoms): 7 to 18 s each on 4 vCPUs (Intel Xeon).", "ωB97X-D3(BJ) relaxations and vibrations, and single points in four functionals, in PySCF (5 atoms): 166 s on 8 vCPUs (AMD EPYC).", "ωB97X-D3(BJ) relaxations and vibrations, and single points in four functionals, in PySCF, 3 runs (2 to 5 atoms): 8 to 127 s each on 4 vCPUs (AMD EPYC, Intel Xeon).", "search for a reaction's path, with the learned potential OrbMol-v2 (7 atoms): 124 s on 16 vCPUs (AMD EPYC).", "ωB97X-D3(BJ) single points along a path, in PySCF (7 atoms): 82 s on 8 vCPUs (AMD EPYC).", "ωB97X-D3(BJ) relaxation of a complex, its vibrations, and single points in four functionals, in PySCF (7 atoms): 215 s on 8 vCPUs (AMD EPYC).", "CCSD(T) in a triple-zeta basis, and MP2 in that and a quadruple-zeta one, in PySCF (5 atoms): 219 s on 8 vCPUs (AMD EPYC).", "CCSD(T) in a triple-zeta basis, and MP2 in that and a quadruple-zeta one, in PySCF, 3 runs (2 to 5 atoms): 4 to 174 s each on 4 vCPUs (AMD EPYC, Intel Xeon)."]}